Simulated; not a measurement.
{"property": "nucleation of a metal on a surface: a small cluster, flat against heaped", "metal": "Ir", "atoms": 3, "substrate": "Ru(0001)", "series": ["Ir clusters on Ru(0001), by the number of atoms", "Clusters of 3 atoms on Ru(0001), by the metal", "Clusters of 3 Ir atoms, by the substrate"], "slab": "The slab was cut from the bulk crystal, and its lowest 32 atoms are held. Its cell has 64 atoms.", "method": "Plane-wave PAW DFT, with a dipole correction, a 3×3 k-mesh and 0.15 eV of Gaussian smearing, from which the energies are extrapolated to none. r²SCAN+rVV10 (cutoff 570 eV) chose the structures. RPBE (420 eV) and PBEsol (420 eV) relaxed those again wherever they give a value, with no wider search. Each of these has its own lattice constant, with r²SCAN+rVV10's c/a. In the DFT code each final energy had a search for lower electronic states with collinear spins, which doesn't try every magnetic order. There is no spin–orbit, zero-point or thermal term, and no vibrations were calculated. The free atom is in each method's lowest state, which needn't be the real atom's.", "search": "The learned potentials PET-MAD-S v1.6.0 and PET-OMat-S v1.0.0 (with D3) relaxed 200 random, grown and altered starts, and any that split or came within 4.3 Å of its periodic image was dropped. r²SCAN+rVV10 at 450 eV on a 2×2 k-mesh shifted off Γ began to relax 8 of their low structures, and went on with 5, of which 2 had the full settings. A potential also chose some of the relaxations' steps, but every structure here ends on DFT's own forces (at most 0.06 eV/Å, or 0.08 in the other relaxed methods).", "definitions": "A cluster is heaped if an atom sits on top of others, or stands over 1.2 Å above one and clearly further from the slab, so an upright one counts. Any other is called flat, and can be tilted, puckered or even three-dimensional. Either may be a saddle. One under which a bond of the slab has parted counts apart, as reacted. Reactions, alloying and defects weren't searched for. But for their difference, the energies are of the lower of flat and heaped, and a positive binding is a gain.", "known_errors": "This method missed our own marks against measurements. In r²SCAN+rVV10, dimers' binding on metals had a median error of 47% (0.09 eV; always guessing the measured median gives 34%), too strong in 6 of 14, with the right sign in 10 of 11 changes over 0.1 eV. Lone atoms' binding, nearly all on metals, had a median error of 26% (0.53 eV; always guessing the measured median gives 15%), too strong in 21 of 26, with the right sign in 48 of 62 changes over 0.1 eV. Whether the flat cluster of six is the lower gave the observed wetting in 50 of 59 pairs, and wrongly said 'wets' in 9 and 'does not wet' in 0, while guessing that metals alone are wetted gets 50. No nitride, silica or passivated face was among these. A search of twice the effort from another seed, on 25 random pairs of this sort, ended over 0.1 eV lower for 8 of 129 structures and as much higher for 1 (by at most 1.2 eV, or 11% of that one's binding against free atoms). It found 6 forms that the first hadn't, and missed 3. With a denser mesh (and a metal one layer thicker) or a wider sheet, the binding per atom of 12 clusters of four against free atoms moved by at most 0.09 eV (2%). Heaped less flat moved by at most 0.11 eV (10% of its mean size), but for one case whose new search missed the lowest heap, by 2.0 eV.", "energies_eV": {"heaped less flat, for the whole cluster (positive if flat is lower)": {"r²SCAN+rVV10": 1.8, "RPBE": 1.39, "PBEsol": 1.77}, "binding per atom, against lone adatoms": {"r²SCAN+rVV10": 0.37, "RPBE": 0.29, "PBEsol": 0.4}, "binding of the last atom, against a lone adatom": {"r²SCAN+rVV10": 0.69, "RPBE": 0.57, "PBEsol": 0.72}, "energy per atom over the bulk metal": {"r²SCAN+rVV10": 1.08, "RPBE": 0.81, "PBEsol": 1.1}, "binding per atom, against free atoms": {"r²SCAN+rVV10": 6.5, "RPBE": 5.72, "PBEsol": 7.28}}, "agreement_on_the_sign": {"heaped less flat, for the whole cluster (positive if flat is lower)": "all 3 methods agree", "binding per atom, against lone adatoms": "all 3 methods agree"}, "structures_in_r²SCAN+rVV10": {"surface_cell_ang": [[10.79, 0.0], [5.39, 9.34]], "flat": {"shape": "a line", "raised_atoms": 0, "distances_between_neighbours_ang": [2.55, 2.55], "each_atom's_nearest_in_the_slab_ang": ["Ru 2.38, Ru 2.47, Ru 2.60", "Ru 2.44, Ru 2.52, Ru 2.52", "Ru 2.38, Ru 2.47, Ru 2.60"], "heights_over_the_clean_slab's_highest_atom_but_H_ang": [1.89, 1.92, 1.89], "largest_move_of_a_slab_atom_but_H_ang": 0.19, "bader_charge_e": -0.89, "atoms'_Hirshfeld_moments_muB": [0.0, 0.0, 0.0], "moment_of_the_cell_muB": 0.0, "work_function_eV": 4.76, "binding_within_the_cluster_lifted_off_and_frozen_eV": 6.45, "binding_of_that_frozen_cluster_to_the_slab_eV": 13.06, "distance_to_its_periodic_image_ang": 5.7, "atoms_from_its_middle_ang": ["Ir -1.29 2.20 -0.01", "Ir 0.04 0.02 0.02", "Ir 1.26 -2.22 -0.01"], "nearest_slab_atoms_ang": ["Ru 0.00 -3.13 -1.82", "Ru -2.71 1.57 -1.82", "Ru -1.33 -0.77 -1.83", "Ru 0.23 1.66 -1.88", "Ru 1.56 -0.63 -1.88", "Ru 2.91 -3.08 -1.83", "Ru -1.21 4.06 -1.83"]}, "heaped": {"shape": "planar", "raised_atoms": 1, "distances_between_neighbours_ang": [2.36, 2.36, 2.66], "each_atom's_nearest_in_the_slab_ang": ["Ru 2.41, Ru 2.47, Ru 2.49", "Ru 2.41, Ru 2.47, Ru 2.49", "Ru 3.80"], "heights_over_the_clean_slab's_highest_atom_but_H_ang": [1.86, 1.86, 3.77], "largest_move_of_a_slab_atom_but_H_ang": 0.17, "bader_charge_e": -0.55, "atoms'_Hirshfeld_moments_muB": [0.0, 0.0, 0.0], "moment_of_the_cell_muB": 0.0, "work_function_eV": 4.83, "binding_within_the_cluster_lifted_off_and_frozen_eV": 7.72, "binding_of_that_frozen_cluster_to_the_slab_eV": 9.99, "distance_to_its_periodic_image_ang": 8.1, "atoms_from_its_middle_ang": ["Ir 0.55 -1.22 -0.64", "Ir -0.78 1.08 -0.64", "Ir 0.24 0.14 1.27"], "nearest_slab_atoms_ang": ["Ru -0.81 -2.06 -2.44", "Ru -2.19 0.33 -2.44", "Ru 2.08 -2.00 -2.42", "Ru -0.69 2.80 -2.42", "Ru 0.78 0.45 -2.47"]}}, "lone_adatom": {"binding_against_the_free_atom_eV": {"r²SCAN+rVV10": 6.13, "RPBE": 5.43, "PBEsol": 6.87}, "in_r²SCAN+rVV10": {"each_atom's_nearest_in_the_slab_ang": ["Ru 2.41, Ru 2.41, Ru 2.41"], "heights_over_the_clean_slab's_highest_atom_but_H_ang": [1.76], "largest_move_of_a_slab_atom_but_H_ang": 0.17, "bader_charge_e": -0.35, "atoms'_Hirshfeld_moments_muB": [0.0], "moment_of_the_cell_muB": 0.0, "work_function_eV": 4.85}}, "free_atom's_unpaired_electrons": {"r²SCAN+rVV10": 3.0, "RPBE": 3.0, "PBEsol": 3.0}, "bulk_metal_cohesive_energy_eV": {"r²SCAN+rVV10": 7.58, "RPBE": 6.53, "PBEsol": 8.38}, "clean_slab_in_r²SCAN+rVV10": {"work_function_eV": 5.15}, "other_runs": "Those of the lone adatom, the clean slab and the other references are in this pair's record of two atoms, and each smaller cluster's in its own.", "run_times": ["search for a cluster's structures on the learned potential PET-MAD-S v1.6.0 (67 atoms): 659 s on 8 vCPUs (AMD EPYC).", "search for a cluster's structures on the learned potential PET-OMat-S v1.0.0 (67 atoms): 250 s on 8 vCPUs (AMD EPYC).", "r²SCAN+rVV10 points of a first look at a cluster (first steps chosen on PET-MAD-S v1.6.0, corrected to them), in the DFT code, 6 runs (67 atoms): 339 to 601 s each on 8 vCPUs (AMD EPYC, Intel Xeon).", "r²SCAN+rVV10 points of a first look at a cluster (first steps chosen on PET-OMat-S v1.0.0, corrected to them), in the DFT code, 2 runs (67 atoms): 281 to 437 s each on 8 vCPUs (AMD EPYC).", "r²SCAN+rVV10 points that relax a cluster (first steps chosen on PET-MAD-S v1.6.0, corrected to them), in the DFT code (67 atoms): 163 s on 8 vCPUs (AMD EPYC).", "r²SCAN+rVV10 points that relax a cluster, with the search for lower states (first steps chosen on PET-MAD-S v1.6.0, corrected to them), in the DFT code, 2 runs (67 atoms): 2,692 to 3,011 s each on 16 vCPUs (Intel Xeon).", "RPBE points that relax a cluster, with the search for lower states (first steps chosen on PET-MAD-S v1.6.0, corrected to them), in the DFT code, 2 runs (67 atoms): 412 to 595 s each on 16 vCPUs (AMD EPYC, Intel Xeon).", "PBEsol points that relax a cluster, with the search for lower states (first steps chosen on PET-MAD-S v1.6.0, corrected to them), in the DFT code, 2 runs (67 atoms): 363 to 386 s each on 16 vCPUs (AMD EPYC).", "r²SCAN+rVV10 single points of a cluster lifted off its slab, with the search for lower states, in the DFT code, 2 runs (3 atoms): 402 to 1,058 s each on 8 vCPUs (AMD EPYC)."]}